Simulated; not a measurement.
{"material": "P6₃/mmc YSF(0001) on P4₂/mmc PtS(100)", "family": "junctions of semiconductors and insulators", "design": {"substrate": "PtS", "film": "YSF", "fit": 1}, "method": "One abrupt interface between two stoichiometric slabs in vacuum, at 0 K, with the film strained to the substrate. Indices are on the axes of each space group's standard setting. Each crystal was relaxed beforehand in r²SCAN+rVV10 in VASP. The learned potential PET-MAD ranked its faces and endings, and with D3 chose the arrangement, and but for magnetic metals and some other magnets set the film's thinning and inner displacements and each slab's far face, which DFT holds as they are. r²SCAN+rVV10 in our DFT code (PAW, 480 eV, dipole correction) relaxed up to 6 Å on each side of the interface, and the same atoms of each slab alone, for up to three pairs of endings. The values are those of the pair with the highest work of separation less the cost of its two cuts, which is the potential's less what the bare slabs gain in DFT. That pair's bare film is then compared, by its shape, with a table, made once beforehand, of the substrates that this library's calculations relaxed for the same cut of its face. Here the most like of them lies clearly above the lowest in a cell that tiles this one, of those with no more paired anions. So the film is also started from that lowest slab, strained to fit, and relaxed and run in the same way as the search's. It ends 0.16 J/m² lower, so the work of separation, the film's bare levels and the dipole are that film's. The field that carries the film's band edges to the interface in the joined cell is still fitted with the search's own film. Band edges are those of the unstrained bulk crystals in HSE06, plus any spin–orbit shift, lined up by the atoms' potentials in each slab's middle, and followed to the interface along any field there. The spin–orbit shifts of PtS and YSF are from r²SCAN in VASP. For YSF, VASP's first run ended with a residual of over 0.02 in its density, so the shifts are a second's, which left the kinetic energy's density unmixed.", "check_against_measurements": {"summary": "The valence offsets were compared with published measurements on 103 pairs, whatever face was measured, and the conduction offsets on 40, many of them derived from measured gaps. They were 0.91 and 0.93 eV off (root mean square). Half of the valence offsets were within 0.38 eV, but 19 missed by over 1 eV, and the worst by 3.9 eV. Sorted afterwards, those with a face that is said to be made neutral by a partly filled plane, or with a warning of a field, did no better than predicting no change, and those with a gap of over 6 eV were about 1.2 eV off. The work and the dipole are unchecked. About a fifth of the library was added after this comparison: most of its magnets, ordered alloys and semimetals, every crystal of over 24 atoms, and those with Pr, Nd or a noble gas.", "properties": {"valence offset": {"bar": "missed, with a mean error in a change of 0.92 eV, against a bar of 0.35 and 1.76 for predicting no change", "least_change_taken_as_resolved": "0.95 eV"}, "conduction offset": {"bar": "missed, with a mean error in a change of 0.70 eV, against a bar of 0.35 and 1.42 for predicting no change", "least_change_taken_as_resolved": "0.95 eV"}}}, "warnings": ["Nothing tests how far the two crystals would react in time, or whether this interface could be grown. Other faces, endings or oxygen contents can give very different values."], "caution": "Some of these results are doubtful; see the notes after them.", "substrate": {"formula": "PtS", "space_group": "P4_2/mmc", "lattice_lengths_A": [3.476, 3.476, 6.121], "face": "(100)", "cells_in_the_ending": 2, "outer_planes_before_relaxing": "Pt, Pt₂S₄ at 1.7 Å", "on_the_relaxed_bare_face": "each element's outermost atom lies at a depth of 0.0 Å for Pt and 1.4 Å for S", "hse06_gap_eV": 1.54, "r2scan_rvv10_gap_without_spin_orbit_coupling_eV": 0.8, "spin_orbit_coupling_included": true, "bare_ionisation_energy_eV": 5.45, "bare_electron_affinity_eV": 3.91}, "film": {"formula": "YSF", "space_group": "P6_3/mmc", "lattice_lengths_A": [4.027, 4.027, 16.708], "face": "(0001)", "cells_in_the_ending": 2, "outer_planes_before_relaxing": "YF₂, S₂ at 2.7 Å", "on_the_relaxed_bare_face": "each element's outermost atom lies at a depth of 0.0 Å for F, 1.4 Å for Y and 3.4 Å for S", "note": "The lattice lengths are the unstrained crystal's, and the bare levels the strained film's.", "hse06_gap_eV": 3.53, "r2scan_rvv10_gap_without_spin_orbit_coupling_eV": 2.94, "spin_orbit_coupling_included": true, "bare_ionisation_energy_eV": 7.84, "bare_electron_affinity_eV": 4.31}, "fit": "6 cells of YSF(0001) on 4 of PtS(100), with [10-10] along [010], in 85.1 Å² and 220 atoms; the film is strained by +1.4% and −0.3% in the plane and −0.2% along its normal", "values": {"valence_offset_eV": -0.26, "conduction_offset_eV": 1.73, "work_of_separation_J_per_m2": 0.46, "shortest_distance_across_A": 2.06, "interface_dipole_eV": null, "alignment": "straddling (type I), with the lower conduction edge in PtS and the higher valence edge in PtS"}, "standard_errors": {}, "definitions": {"valence_offset_eV": "The film's valence edge less the substrate's.", "conduction_offset_eV": "The film's conduction edge less the substrate's.", "work_of_separation_J_per_m2": "The energy to part the interface into two relaxed slabs, with the film still strained.", "shortest_distance_across_A": "The shortest distance between an atom of the substrate and one of the film.", "interface_dipole_eV": "How far joining raises the film's levels against the substrate's, from where a common vacuum level puts them."}, "search": ["the learned potential PET-MAD, with D3's dispersion, relaxed 32 placings of 2 pairs of endings, and has a work of separation of 0.77 J/m² for this one, against its own bare slabs", "PtS(100) is made neutral by a partly filled outer plane, and ends, before relaxing and in 2 cells of its face, in Pt, Pt₂S₄ at 1.7 Å", "YSF(0001) is made neutral by a partly filled outer plane, and ends, before relaxing and in 2 cells of its face, in YF₂, S₂ at 2.7 Å"], "other_endings": ["with PtS ending in PtS₂, Pt₂ at 1.7 Å, the search's own cells rank 0.40 J/m² behind in the same DFT, and that pair was taken no further"], "bonding": "shortest distance across 2.06 Å (F–Pt, the film's atom first); contacts within 1.17 times their covalent radii and 0.7 Å of both atoms' shortest: F–Pt 2.3 per nm² at 2.06–2.15 Å, S–Pt 1.2 per nm² at 2.42 Å, Y–S 4.7 per nm² at 2.95–3.37 Å, Y–Pt 3.5 per nm² at 3.19–3.70 Å", "structure": {"cell_A": [[6.953, 0.0, 0.0], [0.0, 12.243, 0.0], [0.0, 0.0, 64.0]], "symbols": "Pt Pt S S Pt S S Pt Pt Pt S S Pt S S Pt Pt Pt S S Pt S S Pt Pt Pt S S Pt S S Pt Pt Pt S S Pt S S Pt Pt Pt S S Pt S S Pt Pt Pt S S Pt S S Pt Pt Pt S S Pt S S Pt Pt Pt S S Pt S S Pt Pt Pt S S Pt S S Pt Pt Pt S S Pt S S Pt Pt Pt S S Pt S S Pt Pt Pt S S Pt S S Pt Pt Pt S S Pt S S Pt F Y F S S Y Y S S Y F F Y F F S S Y Y S S Y F F Y F F S S Y Y S S Y F F F Y F S S Y Y S S Y F F Y F F S S Y Y S S Y F F Y F F S S Y Y S S Y F F F Y F S S Y Y S S Y F F Y F F S S Y Y S S Y F F Y F F S S Y Y S S Y F F", "substrate_atoms": 112, "positions_from_the_learned_potential_A": [[6.9, 9.18, 6.98], [1.73, 0.01, 8.55], [6.95, 10.76, 8.54], [6.95, 7.59, 8.54], [1.73, 6.1, 8.54], [6.95, 4.58, 8.38], [6.95, 1.53, 8.39], [6.95, 9.18, 10.21], [6.95, 3.06, 10.11], [1.74, 0.01, 11.91], [0.0, 10.73, 11.93], [0.0, 7.63, 11.93], [1.74, 6.11, 11.91], [0.0, 4.58, 11.88], [0.0, 1.54, 11.88], [0.0, 9.18, 13.63], [0.0, 3.06, 13.63], [1.74, 0.0, 15.36], [0.0, 10.71, 15.36], [0.0, 7.65, 15.36], [1.74, 6.12, 15.36], [0.0, 4.59, 15.36], [0.0, 1.53, 15.36], [0.0, 9.18, 17.1], [0.0, 3.06, 17.1], [1.74, 0.0, 18.84], [0.0, 10.71, 18.84], [0.0, 7.65, 18.84], [1.74, 6.12, 18.84], [0.0, 4.59, 18.84], [0.0, 1.53, 18.84], [0.0, 9.18, 20.58], [0.0, 3.06, 20.58], [1.74, 0.0, 22.32], [0.0, 10.71, 22.32], [0.0, 7.65, 22.32], [1.74, 6.12, 22.32], [0.0, 4.59, 22.32], [0.0, 1.53, 22.32], [0.0, 9.18, 24.05], [0.0, 3.06, 24.05], [1.72, 0.02, 25.76], [6.94, 10.74, 25.74], [0.03, 7.64, 25.76], [1.78, 6.12, 25.81], [0.03, 4.61, 25.75], [6.93, 1.52, 25.75], [0.05, 9.2, 27.45], [0.01, 3.08, 27.46], [1.7, 0.08, 29.14], [6.95, 10.74, 29.13], [0.1, 7.66, 29.12], [1.84, 6.11, 29.05], [0.07, 4.62, 29.16], [6.8, 1.55, 29.14], [6.09, 3.0, 30.67], [3.42, 9.18, 6.98], [5.21, 0.01, 8.55], [3.47, 10.76, 8.54], [3.47, 7.59, 8.54], [5.21, 6.1, 8.54], [3.47, 4.58, 8.38], [3.47, 1.53, 8.39], [3.48, 9.18, 10.21], [3.47, 3.06, 10.11], [5.22, 0.01, 11.91], [3.48, 10.73, 11.93], [3.48, 7.63, 11.93], [5.22, 6.11, 11.91], [3.48, 4.58, 11.88], [3.48, 1.54, 11.88], [3.48, 9.18, 13.63], [3.48, 3.06, 13.63], [5.21, 0.0, 15.36], [3.48, 10.71, 15.36], [3.48, 7.65, 15.36], [5.21, 6.12, 15.36], [3.48, 4.59, 15.36], [3.48, 1.53, 15.36], [3.48, 9.18, 17.1], [3.48, 3.06, 17.1], [5.21, 0.0, 18.84], [3.48, 10.71, 18.84], [3.48, 7.65, 18.84], [5.21, 6.12, 18.84], [3.48, 4.59, 18.84], [3.48, 1.53, 18.84], [3.48, 9.18, 20.58], [3.48, 3.06, 20.58], [5.21, 0.0, 22.32], [3.48, 10.71, 22.32], [3.48, 7.65, 22.32], [5.21, 6.12, 22.32], [3.48, 4.59, 22.32], [3.48, 1.53, 22.32], [3.48, 9.18, 24.05], [3.48, 3.06, 24.05], [5.19, 0.01, 25.78], [3.45, 10.72, 25.79], [3.51, 7.66, 25.81], [5.23, 6.12, 25.8], [3.5, 4.57, 25.83], [3.46, 1.54, 25.82], [3.46, 9.2, 27.55], [3.49, 3.07, 27.63], [5.14, 12.2, 29.05], [3.39, 10.72, 29.27], [3.53, 7.65, 29.25], [5.28, 6.15, 29.03], [3.56, 4.64, 29.29], [3.49, 1.52, 29.39], [3.97, 1.93, 31.6], [3.64, 10.32, 56.51], [2.97, 0.1, 55.93], [1.33, 4.38, 57.02], [5.17, 8.42, 53.88], [1.89, 10.47, 53.93], [2.94, 8.42, 52.29], [6.39, 10.46, 52.54], [4.09, 10.46, 50.98], [0.61, 0.26, 50.98], [4.1, 10.46, 48.25], [2.94, 8.42, 48.25], [5.26, 8.42, 48.24], [0.62, 0.26, 48.25], [6.41, 10.46, 48.25], [1.78, 10.46, 48.24], [4.08, 10.46, 45.51], [0.61, 0.26, 45.51], [2.93, 8.42, 44.08], [6.41, 10.46, 44.08], [5.26, 8.42, 42.65], [1.79, 10.46, 42.65], [5.26, 8.42, 39.91], [2.94, 8.42, 39.91], [4.09, 10.46, 39.91], [1.78, 10.46, 39.91], [6.42, 10.46, 39.91], [0.62, 0.26, 39.91], [5.15, 8.45, 37.26], [1.74, 10.47, 37.18], [2.9, 8.46, 35.67], [6.29, 10.46, 35.8], [4.04, 10.43, 34.37], [0.51, 0.25, 34.48], [0.16, 0.42, 31.88], [6.01, 10.8, 32.01], [1.61, 10.97, 31.92], [3.64, 2.15, 56.51], [2.97, 4.18, 55.93], [1.33, 8.46, 57.02], [5.17, 0.26, 53.88], [1.89, 2.31, 53.93], [2.94, 0.26, 52.29], [6.39, 2.3, 52.54], [4.09, 2.3, 50.98], [0.61, 4.34, 50.98], [4.1, 2.3, 48.25], [2.94, 0.26, 48.25], [5.26, 0.26, 48.24], [0.62, 4.34, 48.25], [6.41, 2.3, 48.25], [1.78, 2.3, 48.24], [4.08, 2.3, 45.51], [0.61, 4.34, 45.51], [2.93, 0.26, 44.08], [6.41, 2.3, 44.08], [5.26, 0.26, 42.65], [1.79, 2.3, 42.65], [5.26, 0.26, 39.91], [2.94, 0.26, 39.91], [4.09, 2.3, 39.91], [1.78, 2.3, 39.91], [6.42, 2.3, 39.91], [0.62, 4.34, 39.91], [5.19, 0.35, 37.19], [1.83, 2.35, 37.11], [2.95, 0.22, 35.63], [6.4, 2.35, 35.73], [4.2, 2.24, 34.01], [0.52, 4.5, 34.34], [6.25, 6.2, 32.54], [5.28, 4.45, 31.89], [1.89, 1.63, 32.07], [3.64, 6.23, 56.51], [2.97, 8.26, 55.93], [1.33, 0.3, 57.02], [5.17, 4.34, 53.88], [1.89, 6.39, 53.93], [2.94, 4.34, 52.29], [6.39, 6.38, 52.54], [4.09, 6.38, 50.98], [0.61, 8.42, 50.98], [4.1, 6.38, 48.25], [2.94, 4.34, 48.25], [5.26, 4.34, 48.24], [0.62, 8.42, 48.25], [6.41, 6.38, 48.25], [1.78, 6.38, 48.24], [4.08, 6.38, 45.51], [0.61, 8.42, 45.51], [2.93, 4.34, 44.08], [6.41, 6.38, 44.08], [5.26, 4.34, 42.65], [1.79, 6.38, 42.65], [5.26, 4.34, 39.91], [2.94, 4.34, 39.91], [4.09, 6.38, 39.91], [1.78, 6.38, 39.91], [6.42, 6.38, 39.91], [0.62, 8.42, 39.91], [5.14, 4.27, 37.2], [1.9, 6.33, 37.19], [2.94, 4.32, 35.51], [6.4, 6.39, 36.09], [4.23, 6.41, 34.37], [0.46, 8.36, 34.39], [0.44, 9.2, 31.53], [5.55, 8.09, 31.82], [1.12, 7.1, 31.83]], "relaxed_positions_A": [[6.9, 9.18, 6.98], [1.73, 0.01, 8.55], [6.95, 10.76, 8.54], [6.95, 7.59, 8.54], [1.73, 6.1, 8.54], [6.95, 4.58, 8.38], [6.95, 1.53, 8.39], [6.95, 9.18, 10.21], [6.95, 3.06, 10.11], [1.74, 0.01, 11.91], [0.0, 10.73, 11.93], [0.0, 7.63, 11.93], [1.74, 6.11, 11.91], [0.0, 4.58, 11.88], [0.0, 1.54, 11.88], [0.0, 9.18, 13.63], [0.0, 3.06, 13.63], [1.74, 0.0, 15.36], [0.0, 10.71, 15.36], [0.0, 7.65, 15.36], [1.74, 6.12, 15.36], [0.0, 4.59, 15.36], [0.0, 1.53, 15.36], [0.0, 9.18, 17.1], [0.0, 3.06, 17.1], [1.74, 0.0, 18.84], [0.0, 10.71, 18.84], [0.0, 7.65, 18.84], [1.74, 6.12, 18.84], [0.0, 4.59, 18.84], [0.0, 1.53, 18.84], [0.0, 9.18, 20.58], [0.0, 3.06, 20.58], [1.74, 0.0, 22.32], [0.0, 10.71, 22.32], [0.0, 7.65, 22.32], [1.74, 6.12, 22.32], [0.0, 4.59, 22.32], [0.0, 1.53, 22.32], [0.0, 9.18, 24.05], [0.0, 3.06, 24.05], [1.73, 0.02, 25.75], [6.95, 10.73, 25.75], [0.03, 7.65, 25.76], [1.77, 6.12, 25.8], [0.02, 4.6, 25.75], [6.94, 1.53, 25.76], [0.05, 9.19, 27.47], [-0.01, 3.07, 27.47], [1.7, 0.05, 29.14], [6.95, 10.73, 29.14], [0.1, 7.65, 29.12], [1.83, 6.1, 28.99], [0.06, 4.61, 29.16], [6.84, 1.54, 29.14], [6.15, 2.96, 30.71], [3.42, 9.18, 6.98], [5.21, 0.01, 8.55], [3.47, 10.76, 8.54], [3.47, 7.59, 8.54], [5.21, 6.1, 8.54], [3.47, 4.58, 8.38], [3.47, 1.53, 8.39], [3.48, 9.18, 10.21], [3.47, 3.06, 10.11], [5.22, 0.01, 11.91], [3.48, 10.73, 11.93], [3.48, 7.63, 11.93], [5.22, 6.11, 11.91], [3.48, 4.58, 11.88], [3.48, 1.54, 11.88], [3.48, 9.18, 13.63], [3.48, 3.06, 13.63], [5.21, 0.0, 15.36], [3.48, 10.71, 15.36], [3.48, 7.65, 15.36], [5.21, 6.12, 15.36], [3.48, 4.59, 15.36], [3.48, 1.53, 15.36], [3.48, 9.18, 17.1], [3.48, 3.06, 17.1], [5.21, 0.0, 18.84], [3.48, 10.71, 18.84], [3.48, 7.65, 18.84], [5.21, 6.12, 18.84], [3.48, 4.59, 18.84], [3.48, 1.53, 18.84], [3.48, 9.18, 20.58], [3.48, 3.06, 20.58], [5.21, 0.0, 22.32], [3.48, 10.71, 22.32], [3.48, 7.65, 22.32], [5.21, 6.12, 22.32], [3.48, 4.59, 22.32], [3.48, 1.53, 22.32], [3.48, 9.18, 24.05], [3.48, 3.06, 24.05], [5.2, 0.01, 25.78], [3.45, 10.72, 25.79], [3.5, 7.66, 25.8], [5.24, 6.12, 25.78], [3.51, 4.57, 25.82], [3.46, 1.55, 25.82], [3.46, 9.21, 27.56], [3.52, 3.07, 27.64], [5.16, 12.22, 29.03], [3.4, 10.73, 29.28], [3.53, 7.61, 29.19], [5.28, 6.14, 29.04], [3.55, 4.64, 29.27], [3.49, 1.51, 29.36], [4.03, 1.87, 31.59], [3.6, 10.33, 56.56], [2.93, 0.11, 55.97], [1.29, 4.39, 57.07], [5.13, 8.44, 53.93], [1.85, 10.48, 53.97], [2.9, 8.43, 52.34], [6.35, 10.47, 52.59], [4.04, 10.48, 51.03], [0.57, 0.27, 51.03], [4.06, 10.48, 48.29], [2.9, 8.44, 48.3], [5.22, 8.44, 48.29], [0.58, 0.27, 48.29], [6.37, 10.48, 48.3], [1.74, 10.48, 48.29], [4.04, 10.47, 45.56], [0.57, 0.27, 45.56], [2.89, 8.44, 44.12], [6.37, 10.48, 44.12], [5.22, 8.44, 42.69], [1.75, 10.48, 42.69], [5.22, 8.44, 39.96], [2.9, 8.44, 39.95], [4.05, 10.48, 39.96], [1.74, 10.48, 39.96], [6.38, 10.48, 39.95], [0.58, 0.27, 39.96], [5.14, 8.46, 37.29], [1.71, 10.48, 37.22], [2.87, 8.49, 35.72], [6.26, 10.47, 35.84], [4.03, 10.44, 34.39], [0.51, 0.26, 34.51], [0.2, 0.38, 31.93], [6.0, 10.8, 32.02], [1.6, 10.91, 31.94], [3.6, 2.17, 56.56], [2.93, 4.19, 55.97], [1.29, 8.47, 57.07], [5.13, 0.27, 53.93], [1.85, 2.32, 53.97], [2.9, 0.27, 52.34], [6.35, 2.31, 52.59], [4.04, 2.31, 51.03], [0.57, 4.35, 51.03], [4.06, 2.32, 48.29], [2.9, 0.27, 48.3], [5.22, 0.27, 48.29], [0.58, 4.36, 48.29], [6.37, 2.32, 48.3], [1.74, 2.32, 48.29], [4.04, 2.31, 45.56], [0.57, 4.35, 45.56], [2.89, 0.27, 44.12], [6.37, 2.31, 44.12], [5.22, 0.27, 42.69], [1.75, 2.31, 42.69], [5.22, 0.27, 39.96], [2.9, 0.27, 39.95], [4.05, 2.31, 39.96], [1.74, 2.31, 39.96], [6.38, 2.31, 39.95], [0.58, 4.35, 39.96], [5.19, 0.36, 37.22], [1.81, 2.36, 37.13], [2.93, 0.22, 35.69], [6.39, 2.36, 35.78], [4.19, 2.22, 33.98], [0.5, 4.5, 34.37], [6.18, 6.18, 32.63], [5.31, 4.44, 31.87], [1.94, 1.57, 32.02], [3.6, 6.25, 56.56], [2.93, 8.28, 55.97], [1.29, 0.31, 57.07], [5.13, 4.36, 53.93], [1.85, 6.4, 53.97], [2.9, 4.35, 52.34], [6.35, 6.39, 52.59], [4.04, 6.39, 51.03], [0.57, 8.43, 51.03], [4.06, 6.4, 48.29], [2.9, 4.36, 48.3], [5.22, 4.36, 48.29], [0.58, 8.44, 48.29], [6.37, 6.4, 48.3], [1.74, 6.4, 48.29], [4.04, 6.39, 45.56], [0.57, 8.43, 45.56], [2.89, 4.35, 44.12], [6.37, 6.39, 44.12], [5.22, 4.36, 42.69], [1.75, 6.4, 42.69], [5.22, 4.35, 39.96], [2.9, 4.35, 39.95], [4.05, 6.39, 39.96], [1.74, 6.4, 39.96], [6.38, 6.4, 39.95], [0.58, 8.44, 39.96], [5.12, 4.27, 37.23], [1.86, 6.34, 37.22], [2.91, 4.34, 35.58], [6.37, 6.39, 36.14], [4.18, 6.42, 34.41], [0.44, 8.37, 34.4], [0.41, 9.15, 31.63], [5.51, 8.06, 31.83], [1.04, 7.02, 31.82]], "largest_force_eV_per_A": 0.062}, "notes_on_the_results": {"warnings": ["Alone, the slab of PtS has states deep in its gap, as a face that isn't fully reconstructed does. Its bare levels, the dipole and the work may therefore be far from a real surface's, and so may the line-up where the crystals hardly bond.", "YSF's bare levels, and so the dipole, are those of its partly filled plane, and may be far from a real surface's. So may the line-up, where the crystals hardly bond.", "The joined cell has next to no gap in r²SCAN, so the offsets depend on how the states there are filled.", "The joined cell has rearranged, moving an atom of Pt in PtS by 1.4 Å and an atom of Y in YSF by 2.5 Å, and another search could end elsewhere.", "The crystals have begun to react or mix, and the values include that. These atoms have lost at least half of their shortest bonds to their own crystal, and are bonded to the other: 1 Pt of PtS (from S to F) and 1 F of YSF (from Y to Pt).", "Alone, the slab of YSF has rearranged, moving an atom of Y by 4.7 Å. Its bare levels are that slab's, and the work is measured against it.", "The joined cell is the search's own, and wasn't started again from the lower bare film, so it may not be the lowest. A lower one would have a higher work, and could have another line-up and dipole.", "The comparison with measurements had each search's own bare slabs and joined cell, so it doesn't test a work that is found this way."], "why_null": "Values of interface_dipole_eV that aren't known to be sound are left out."}, "run_times": ["structure search with the learned potential PET-MAD and D3 (220 atoms): 882 s on 16 vCPUs (AMD EPYC).", "r²SCAN+rVV10 potentials and edges of a bulk crystal in our DFT code, 2 runs (4 to 12 atoms): 7 to 8 s each on 16 vCPUs (AMD EPYC, Intel Xeon).", "HSE06 band edges of a bulk crystal in our DFT code, 2 runs (4 to 12 atoms): 8 to 9 s each on 16 vCPUs (AMD EPYC, Intel Xeon).", "r²SCAN+rVV10 relaxation of a slab in our DFT code, 5 runs (108 to 220 atoms): 166 to 3,244 s each on 16 vCPUs (AMD EPYC, Intel Xeon).", "r²SCAN+rVV10 single point of a slab in our DFT code, 5 runs (108 to 220 atoms): 63 to 917 s each on 16 vCPUs (AMD EPYC, Intel Xeon).", "r²SCAN+rVV10 relaxation of the film that starts from the table's slab in our DFT code (108 atoms): 214 s on 16 vCPUs (Intel Xeon).", "r²SCAN+rVV10 single point of the film that starts from the table's slab in our DFT code (108 atoms): 180 s on 16 vCPUs (Intel Xeon).", "HSE06 band edges of PtS, at listed points and over the zone, in our DFT code (4 atoms): 7 s on 16 vCPUs (AMD EPYC).", "HSE06 band edges of YSF, at listed points and over the zone, in our DFT code (12 atoms): 10 s on 16 vCPUs (AMD EPYC)."]}